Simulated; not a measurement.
{"series": "Reactions of RuOF4 in the gas: insertion at Ru–F", "what_changes": "the other molecule", "about": "These values are gathered from the members' own records, and the series may have further members that aren't given here. A pair of members is compared in the methods that have both. The methods disagree on it if two put it in opposite orders, each by more than any stated margin, and it's otherwise too close to tell if one is within that margin. Signs are counted likewise. A percentage is null where the mean size is within the margin. Agreement between methods doesn't show that they're right.", "quantities": [{"quantity": "the reaction's enthalpy at 298 K, in kJ/mol", "methods_and_checks": ["Single points in def2-TZVPD in PySCF, on ωB97X-D3(BJ) structures (or in a few cases ωB97X-V's) that the learned potential OrbMol-v2 proposed, with harmonic thermal terms. Each is one reaction of free molecules in the gas, which was listed by rule, and the pair may react faster in another way. Against measurements on small molecules, ωB97M-V missed three of our five marks. Its reaction enthalpies are off by 7 kJ/mol on average (8%) in 27 cases with no transition metal, which passed, and by 20 (24%) in 14 with one, which missed. Its 16 rates of abstraction are off threefold on average, which passed. Its 12 other rates are off twentyfold, and their changes between like cases by 106%, which missed. The worst are its only two of transition metals: Ti(NMe2)4 with NH3 is ten million times too slow, for no known reason, and Fe(CO)4 with H2, which changes spin, 20,000 times too fast. Its 20 activation energies are off by 7 kJ/mol (42%), which missed. In that order CCSD(T), which lacks that Ti case, is off by 6%, 16%, elevenfold, eightfold and 21%. Four more cases have no calculated rate. Nearly all the rates are of silanes and germanes, and none is of Mo, W, Ru, Rh or Ir, nor of an exchange between centres, a silylation, an addition to an oxo or a transfer of O."], "members": [{"member": "RuOF4 + SiCl2 → RuO(SiCl2F)F3", "note": "Its own record has doubts.", "ωB97M-V": -366.6, "PW6B95-D3(BJ)": -363.3, "PBE0-D3(BJ)": -366.0, "r²SCAN-D4": -356.0}, {"member": "RuOF4 + SiF2 → RuO(SiF3)F3", "note": "Its own record has doubts.", "ωB97M-V": -352.1, "PW6B95-D3(BJ)": -351.5, "PBE0-D3(BJ)": -356.4, "r²SCAN-D4": -351.0}, {"member": "RuOF4 + SiH2 → RuO(SiH2F)F3", "note": "Its own record has doubts.", "ωB97M-V": -454.7, "PW6B95-D3(BJ)": -455.1, "PBE0-D3(BJ)": -453.5, "r²SCAN-D4": -440.2}], "agreement": {"margin": 4.0, "all methods": {"on_each_member's_sign": {"agree": 3, "disagree": 0}, "on_each_pair's_order": {"agree": 3, "disagree": 0}}, "PW6B95-D3(BJ) against ωB97M-V": {"on_each_member's_sign": {"agree": 3, "disagree": 0}, "on_each_pair's_order": {"agree": 3, "disagree": 0}, "mean_difference": 1.17, "mean_absolute_difference_as_percent_of_the_mean_size": 0.4, "mean_absolute_difference_in_changes_between_members_as_percent_of_their_mean_size": 3.6}, "PBE0-D3(BJ) against ωB97M-V": {"on_each_member's_sign": {"agree": 3, "disagree": 0}, "on_each_pair's_order": {"agree": 3, "disagree": 0}, "mean_difference": -0.833, "mean_absolute_difference_as_percent_of_the_mean_size": 0.5, "mean_absolute_difference_in_changes_between_members_as_percent_of_their_mean_size": 5.4}, "r²SCAN-D4 against ωB97M-V": {"on_each_member's_sign": {"agree": 3, "disagree": 0}, "on_each_pair's_order": {"agree": 3, "disagree": 0}, "mean_difference": 8.73, "mean_absolute_difference_as_percent_of_the_mean_size": 2.2, "mean_absolute_difference_in_changes_between_members_as_percent_of_their_mean_size": 13.1}}}]}